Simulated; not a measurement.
{"reaction": "Ru(EtCp)(dmpd) + Al(CH3)3 → Ru(EtCp)(CH3) + Al(dmpd)(CH3)2", "what": "Exchange of ligands in the gas: dmpd on Ru changes places with CH3 on the Al of Al(CH3)3.", "abbreviations": {"dmpd": "2,4-dimethylpentadienyl, C7H11", "EtCp": "ethylcyclopentadienyl, C7H9"}, "about": "One reaction of two uncharged molecules in the gas. The first is a precursor for atomic layer or chemical vapour deposition, a fragment of one or the product of its earlier exchanges, and the other a co-reactant, etchant, by-product or radical that it may meet. Such reactions run where doses overlap, and are only analogues of those on a surface. The reaction was listed by rule, so the same pair may react faster in another way, and its molecules may never have been made. Each is taken as a monomer, though some, such as BH3 and many of Al's, dimerise. Formulas show which atoms are joined, and no multiple bonds.", "method": {"program": "PySCF 2.15.1, in Gaussian basis sets with density fitting. Elements beyond Kr have scalar-relativistic core potentials, and lighter ones no relativity.", "search": "The learned potential OrbMol-v2 searched each molecule's shapes, conformers and spins. It sought the path from random guesses with the bonds half made, and by drawing the free molecules together, and followed each saddle down on both sides. Isomers of one complex are taken to interconvert freely.", "structures": "The lowest few forms of each molecule and the lowest path's saddles were relaxed in ωB97X-D3(BJ), in def2-TZVP with def2-SVP on C and H. So were that path's intermediates, and the reactants' complex and the deepest one where the potential binds them by over 34 kJ/mol, in one whole spin. That functional also gave the harmonic vibrations (by finite differences), the dipoles, the Mayer bond orders and the Hirshfeld charges, whose free atoms are spherical, spin-restricted Hartree–Fock ones.", "energies": "Single points on those structures in def2-TZVPD, with no counterpoise correction. ωB97M-V is the main method, and each molecule has the spin that is lowest in it. Open shells are unrestricted, and so is a singlet saddle, pair's complex or molecule with a partly filled d shell, where ωB97X-D3(BJ) finds that lower. Those states were tested for stability only in that functional, from which the others start. The d⁰ molecules of Cr, Ru and Os were tested too, unless a doubt says otherwise, but are taken as open shells only where all four functionals prefer that by 8 kJ/mol or more, since exact exchange favours it. Other singlet molecules are restricted and untested. r²SCAN has no exact exchange, and usually puts barriers too low. Spin–orbit coupling is left out, but for the levels of free O, OH and halogen atoms, which are from separate first-order PBE0 runs in our DFT code.", "thermal_terms": "Ideal gases at 1 bar, of rigid rotors with unscaled harmonic vibrations, each in one conformer. The entropy of modes under about 100 cm⁻¹ is damped by Grimme's formula. All the methods share these terms.", "rates": "Transition-state theory from the free reactants over each saddle, with Eckart's tunnelling. That is in series with their meeting, as hard spheres 5 Å across, and with the products' parting, by detailed balance with such a meeting (or for a single product, with its falling apart at kT/h). They're forward rates, in the limit of high pressure, with any complex in a steady state. An error of 10 kJ/mol changes one eightfold at 300 °C. The shared entropies' error can be tenfold too, and isn't in the spread."}, "known_errors": ["Against measurements on small molecules, ωB97M-V missed three of our five marks. Its reaction enthalpies are off by 7 kJ/mol on average (8%) in 27 cases with no transition metal, which passed, and by 20 (24%) in 14 with one, which missed. Its 16 rates of abstraction are off threefold on average, which passed. Its 12 other rates are off twentyfold, and their changes between like cases by 106%, which missed. The worst are its only two of transition metals: Ti(NMe2)4 with NH3 is ten million times too slow, for no known reason, and Fe(CO)4 with H2, which changes spin, 20,000 times too fast. Its 20 activation energies are off by 7 kJ/mol (42%), which missed. In that order CCSD(T), which lacks that Ti case, is off by 6%, 16%, elevenfold, eightfold and 21%. Four more cases have no calculated rate. Nearly all the rates are of silanes and germanes, and none is of Mo, W, Ru, Rh or Ir, nor of an exchange between centres, a silylation, an addition to an oxo or a transfer of O.", "In 47 random cases with a rate, most of them small, a separate search from other random starts gave one over ten times higher in 1 (2%), by 300,000 times, and over ten times lower in 2.", "DFT refines only the potential's lowest saddle for a stage, unless that fails. "], "molecules": {"Ru(EtCp)(dmpd)": {"spin": "singlet", "reacting_bonds": ["Ru–C 2.13 Å, order 0.51; summed over that group's 5 donor atoms, 2.96"], "charges_e": ["Ru +0.34"], "dipole_D": 1.03, "symmetry_number": 1}, "Al(CH3)3": {"spin": "singlet", "reacting_bonds": ["Al–C 1.96 Å, order 1.05"], "dipole_D": 0.01, "symmetry_number": 6}, "Ru(EtCp)(CH3)": {"spin": "singlet", "reacting_bonds": ["Ru–C 2.06 Å, order 0.93"], "charges_e": ["Ru +0.36"], "dipole_D": 1.28, "symmetry_number": 1}, "Al(dmpd)(CH3)2": {"search": "This form is from a further search, which started from a like molecule's form. It's 15 kJ/mol under the first search's in ωB97M-V, from which the path was sought.", "spin": "singlet", "reacting_bonds": ["Al–C 2.00 Å, order 0.88; summed over that group's 5 donor atoms, 1.50"], "charges_e": ["Al +0.45"], "dipole_D": 2.24, "symmetry_number": 1}}, "reaction_enthalpy_at_298_K_kJ_mol": {"ωB97M-V": 245.6, "PW6B95-D3(BJ)": 241.1, "PBE0-D3(BJ)": 245.7, "r²SCAN-D4": 245.7, "range": "4.6 kJ/mol, 2% of their mean size", "signs": "agree"}, "of_which_zero_point_kJ_mol": -6.7, "reaction_entropy_at_298_K_J_mol_K": 36.1, "ωB97M-V_reaction_free_energy_at_1_bar_kJ_mol": {"100 °C": 231.6, "200 °C": 227.2, "300 °C": 222.6, "400 °C": 217.8}, "paths": [{"whole_spin": "singlet", "tries": 92, "path": "The lowest found. A lower one may exist.", "stages": [{"saddle_between": "the reactants' complex and an intermediate with both the old and the new bonds, by descents in DFT", "imaginary_mode_cm-1": "84i", "enthalpy_over_the_free_reactants_at_298_K_kJ_mol": {"ωB97M-V": 68.3, "PW6B95-D3(BJ)": 59.0, "PBE0-D3(BJ)": 66.0, "r²SCAN-D4": 60.6, "range": "9.3 kJ/mol, 15% of their mean size", "signs": "agree"}, "of_which_zero_point_kJ_mol": 1.7, "entropy_at_298_K_J_mol_K": -191.6, "parting": ["Ru–C 2.16 Å, order 0.53; summed over that group's 5 donor atoms, 1.83", "Al–C 1.98 Å, order 1.03"], "forming": ["Ru–C 3.37 Å, order 0.04", "Al–C 2.33 Å, order 0.41; summed over that group's 5 donor atoms, 0.48"], "charge_on_the_first_reactants_atoms_e": 0.32, "structure_Å": "Ru 0.00 0.00 0.00; C 0.24 -1.79 2.75; H 0.73 -2.59 3.32; H -0.84 -1.71 2.89; C 1.03 -0.70 2.44; C 2.52 -0.82 2.61; H 2.82 -0.27 3.52; H 3.06 -0.38 1.76; H 2.84 -1.87 2.72; C 0.60 0.61 1.99; H 1.37 1.37 2.05; C -0.73 1.10 1.72; C -1.75 0.24 1.26; H -2.69 0.70 0.93; H -1.84 -0.79 1.59; C -0.93 2.60 1.72; H -1.12 2.94 2.75; H -1.80 2.88 1.11; H -0.04 3.13 1.35; C -2.85 1.65 -2.10; H -2.94 1.05 -3.01; H -3.59 2.47 -2.17; H -3.13 1.01 -1.25; C -1.44 2.21 -1.93; H -1.40 2.91 -1.08; H -1.17 2.80 -2.82; C -0.38 1.16 -1.73; C 0.95 1.40 -1.23; H 1.33 2.36 -0.88; C 1.71 0.18 -1.34; H 2.75 0.03 -1.06; C 0.83 -0.80 -1.86; H 1.07 -1.86 -1.98; C -0.45 -0.21 -2.13; H -1.31 -0.72 -2.56; Al 0.35 -3.45 1.12; C 0.16 -5.00 2.34; H -0.75 -4.94 2.96; H 0.08 -5.94 1.75; H 1.02 -5.13 3.02; C -1.27 -3.12 0.05; H -1.32 -2.19 -0.53; H -2.17 -3.15 0.69; H -1.38 -3.95 -0.68; C 2.14 -3.27 0.29; H 2.44 -2.24 0.05; H 2.93 -3.70 0.93; H 2.16 -3.84 -0.66"}, {"no_barrier": "On the potential the free products can fall together into an intermediate with both the old and the new bonds with no barrier. ωB97X-D3(BJ) single points at 18 places on that approach, from +54 to -191 kJ/mol over those molecules in their lowest spins, show none over 4 kJ/mol, though one between two of them wouldn't show, and that functional and basis tend to bind more than ωB97M-V does."}], "lowest_complexes_found": [{"what": "the reactants' complex", "enthalpy_over_the_free_reactants_at_298_K_kJ_mol": {"ωB97M-V": -53.9, "PW6B95-D3(BJ)": -59.0, "PBE0-D3(BJ)": -50.1, "r²SCAN-D4": -44.6, "range": "14.4 kJ/mol, 28% of their mean size", "signs": "agree"}, "entropy_at_298_K_J_mol_K": -199.9, "parting": ["Ru–C 2.14 Å, order 0.51; summed over that group's 5 donor atoms, 2.93", "Al–C 1.99 Å, order 1.06"], "forming": ["Ru–C 3.84 Å, order 0.00", "Al–C 2.82 Å, order 0.10; summed over that group's 5 donor atoms, 0.19"], "other_bonds_between_the_two": ["Ru–Al 2.89 Å, order 0.13"], "charge_on_the_first_reactants_atoms_e": 0.37}, {"what": "an intermediate with both the old and the new bonds", "enthalpy_over_the_free_reactants_at_298_K_kJ_mol": {"ωB97M-V": -7.3, "PW6B95-D3(BJ)": -9.3, "PBE0-D3(BJ)": -7.3, "r²SCAN-D4": -5.1, "range": "4.2 kJ/mol, of values near zero", "signs": "agree"}, "entropy_at_298_K_J_mol_K": -209.0, "parting": ["Ru–C 2.07 Å, order 0.57; summed over that group's 5 donor atoms, 1.89", "Al–C 2.15 Å, order 0.50"], "forming": ["Ru–C 2.22 Å, order 0.64", "Al–C 2.31 Å, order 0.37"], "other_bonds_between_the_two": ["Ru–Al 2.46 Å, order 0.41"], "charge_on_the_first_reactants_atoms_e": 0.18}]}], "rates": {"°C": [200, 300], "log10_rate_constant_cm3_per_molecule_and_s": {"PW6B95-D3(BJ)": [-41.4, -34.2, -29.4, -26.1]}, "ωB97M-V_log10_chance_per_collision": [-32.5, -25.2, -20.4, -17.0], "ωB97M-V_limited_at_300_°C_by": "the products' parting, so this is only a ceiling, and the need to line up can make the real rate far lower", "ωB97M-V_tunnelling_factor_at_the_highest_saddle": [1.0, 1.0, 1.0, 1.0]}, "run_times": ["search over shapes, conformers and spins, with the learned potential OrbMol-v2, 2 runs (27 to 35 atoms): 108 to 311 s each on 16 vCPUs (AMD EPYC).", "ωB97X-D3(BJ) relaxations and vibrations, and single points in four functionals, in PySCF, 2 runs (21 to 35 atoms): 2,148 to 7,988 s each on 16 vCPUs (AMD EPYC).", "search over shapes, conformers and spins, with the learned potential OrbMol-v2, 2 runs (13 to 21 atoms): 26 to 138 s each on 4 vCPUs (AMD EPYC).", "ωB97X-D3(BJ) relaxations and vibrations, and single points in four functionals, in PySCF (13 atoms): 320 s on 4 vCPUs (AMD EPYC).", "ωB97X-D3(BJ) relaxations and vibrations, and single points in four functionals, in PySCF, 2 runs (27 atoms): 1,959 to 2,465 s each on 8 vCPUs (AMD EPYC, Intel Xeon).", "search for a reaction's path, with the learned potential OrbMol-v2 (48 atoms): 1,829 s on 16 vCPUs (Intel Xeon).", "ωB97X-D3(BJ) saddle search and vibrations, and single points in four functionals, in PySCF (48 atoms): 23,286 s on 32 vCPUs (AMD EPYC).", "ωB97X-D3(BJ) single points along a path, in PySCF (48 atoms): 4,300 s on 32 vCPUs (Intel Xeon).", "ωB97X-D3(BJ) relaxation of a complex, its vibrations, and single points in four functionals, in PySCF, 2 runs (48 atoms): 13,099 to 14,995 s each on 32 vCPUs (Intel Xeon)."]}